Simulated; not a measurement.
{"formula": "V6W5Al", "space_group": "Immm", "property": "Bader charges", "method": {"name": "r²SCAN, with Bader's analysis of the density", "program": "our DFT code", "known_error": "In our tests on over 100 crystals, our DFT code's and VASP's mean charges of an element differed by 0.01 e in the median, and by about 0.3 e at most, in perchlorates, where our DFT code's match a calculation with all the electrons."}, "notes": ["Sites are numbered by element in the order of the structure's list, and are given only where an element's atoms differ by 0.05 e or more.", "A Bader charge is not an oxidation state: in a salt it's usually smaller, and in an alloy it also counts how the atoms share the space.", "Our own script averages the atoms' charges, and gives any maximum of the density on a bond between two like atoms of a non-metal or metalloid to those atoms.", "Electrons between the atoms, as in an electride, count as an atom's unless the density has a maximum there.", "The values leave out spin–orbit coupling."], "values": {"mean_charges_e": {"V": 0.7, "W": -0.92, "Al": 0.41}, "charges_of_unlike_sites_e": {"V1": 0.65, "V2": 0.72, "W1": -1.04, "W2": -0.73, "W3": -1.05}, "mean_basin_volumes_Å3": {"V": 10.5, "W": 19.5, "Al": 11.9}}, "structure": {"cell": {"a": 4.312, "b": 6.13, "c": 13.065}, "sites": [["V", "4g", 0, 0.2414, 0], ["V", "8l", 0, 0.2537, 0.3317], ["W", "2b", 0, 0.5, 0.5], ["W", "4i", 0, 0, 0.1685], ["W", "4j", 0.5, 0, 0.3396], ["Al", "2c", 0.5, 0.5, 0]], "relaxed_in": "r²SCAN", "starting_structure": "a guess, made by putting other elements into another crystal's structure, and relaxing or resizing it with learned potentials"}, "ground_state": {"method": "r²SCAN", "program": "our DFT code", "energy_above_hull_meV_per_atom": 38, "magnetic_order": "none"}, "run_times": {"this_property": ["Our DFT code, r²SCAN single point with Bader charges (12 atoms, 540 k-points): 25 s on 16 vCPUs (AMD EPYC)."]}}